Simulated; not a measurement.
{"what": "One F atom of 5 eV hits bare Si(100), with buckled dimers (p(2×2)), after adding 13.5 F per nm², along the normal, as an ion from a plasma would", "aimed_at": "a point 0.1 Å from the highest Si atom", "series": "Other records change one of the energy, the projectile, the angle, the aim and the surface.", "method": "Born–Oppenheimer dynamics on r²SCAN forces from plane-wave PAW DFT in VASP, at a cutoff of 400 eV, with the PAW files Si_GW, H_GW and F_GW_new, the Γ point, Gaussian smearing of 0.08 eV and no dipole correction. Our script moved the atoms by velocity Verlet, with a varying time step. The slab was relaxed in r²SCAN, to forces of 0.04 eV/Å, and starts at rest, with no thermal or zero-point motion. The F arrives as a neutral atom with 5 eV far from the surface, and stands for an ion that has been neutralised on its way in. It starts spin-polarised, and the total spin is free to change. The atoms at the slab's back are on weak springs, with friction and a mass of at least 16 daltons, so that they take up the shock as a deep solid would. Atoms over 6.1 Å to the side of the first contact have a weaker friction, which takes up what would have spread sideways, unless the projectile has touched them or they're off their sites. Spin-polarised states are tried as atoms come loose. They're also tried every 70 steps while a bond is broken. From 99 fs on, up to 32 more trials come every four steps while a recoil of B, C, N, O, S, Se, Mo or W that has been torn from its bonds has no moment, or has come back with a high spin (when a lower one is tried), and up to 20 of them every ten steps while a bond is broken and there's no spin. A torn recoil counts as loose. If a trial's state is lower, and the atom or group that gains the moment is loose, that gets the difference back as motion, having been pulled back by too high a state. Otherwise the difference is lost. Whatever comes clear of the slab is taken out of the cell, and its energy is corrected for the rest of its way by calculating it and the slab apart. The run ends 60 fs after the last atom had 1 eV or was on its way out, or at a limit of time or steps. It goes on for up to 510 fs after the hardest collision while a halogen, or a projectile heavier than He, is driven in and most of the energy is potential, since it may then rebound. If a bond has changed, an atom other than H is over 2 Å from its place, or the slab has gained or lost an atom, it's then relaxed with its back held, which is a sudden quench.", "surface": "The slab was cut from the bulk crystal, with 7 atomic layers and an H-capped back. The lowest 2 layers and their H are held. The p(2×2) buckling stands in for the real face's closely related c(4×2). The modified layer is the lowest of 15,369 structures that a search on learned potentials tried, of which r²SCAN+rVV10 in our DFT code relaxed and ranked the best. It needn't be the form that a plasma leaves. For this impact it was repeated sideways, to 2 times the area. The cell is Si₁₁₂F₃₂H₃₂, over 236 Å², and 10.9 Å thick. Here only 64 atoms count as its back, and the rest are free. Before the impact, as judged by distance, 32 of the cell's 32 F atoms are already bonded to the host (as 4 SiF, 8 SiF₂ and 4 SiF₃).", "known_errors": "This is one trajectory, and no yield or mean. The first collision changes smoothly with the aim and the energy, but what leaves and what damage stays can change wholly with a shift of a few tenths of an Å, as a real surface's vibrations would bring. The surface is undamaged, where one under a plasma is soon disordered. The electrons stay in their ground state, so an ion's neutralisation energy and any heating of the electrons are left out. Along the part of its path that lies no more than 1 Å outside the slab, Lindhard and Scharff's formula puts the projectile's loss to them at 0.4 eV (9% of its energy), which is only a rough guide for so slow an atom. The usual cells' sizes and frictions were tested with the learned potential NEP89 and a ZBL repulsion, on 780 impacts of Ar at 25 to 75 eV on 13 surfaces, against cells of about 800 to 1,500 atoms, which for the amorphous ones were wider but no deeper. The projectile's fate was the same in 97%, and the energy that it kept differed by a mean 0.4% of the impact's. Where either cell lost an atom off its top, both lost as many in about 70%. The counts of broken bonds differed by 28% of their mean. This sort of impact hasn't been checked against measurements.", "doubts": ["Some of these results are doubtful; see the notes after them."], "depths": "Depths count down from the host's top, which is the highest atom of its own elements in the slab at rest, outside any loose molecule, and are negative above that. Bonds are judged by distance.", "first_atoms_near_the_line_of_flight_in_r²SCAN": [{"atom": "F", "depth_Å": -0.78, "off_the_line_by_Å": 1.3, "bonded_to": "1 Si", "its_shortest_bond_Å": 1.6, "Bader_charge_e": -0.83}, {"atom": "F", "depth_Å": -0.59, "off_the_line_by_Å": 1.5, "bonded_to": "1 Si", "its_shortest_bond_Å": 1.59, "Bader_charge_e": -0.83}, {"atom": "Si", "depth_Å": 0.0, "off_the_line_by_Å": 0.1, "bonded_to": "2 Si and 2 F", "its_shortest_bond_Å": 1.59, "Bader_charge_e": 1.69}, {"atom": "Si", "depth_Å": 2.37, "off_the_line_by_Å": 0.18, "bonded_to": "4 Si", "its_shortest_bond_Å": 2.33}], "outcome_in_r²SCAN": "The F stays, and once relaxed lies 1.0 Å above the host's top, bonded to 1 Si (1.62 Å). Nothing leaves within 260 fs. Once relaxed, the slab's remaining atoms are within 0.9 Å of their places, and no bond between them is broken or new.", "the_trajectory_in_r²SCAN": {"fs": 260, "steps": 117, "the_projectile's_greatest_depth_Å": -0.51, "its_closest_approaches_Å": {"F": 1.8, "Si": 1.31}, "greatest_kinetic_energy_of_one_of_the_slab's_atoms_eV": {"Si": {"in_the_trajectory": 2.05, "from_a_head-on_collision_of_two_free_atoms": 4.81}, "F": {"in_the_trajectory": 2.06, "from_a_head-on_collision_of_two_free_atoms": 5.0}}, "where_the_energy_is_at_the_end_eV": {"the_motion_of_all_that_left": 0.0, "the_motion_of_all_that_stayed": 4.29, "potential_energy": 0.32, "taken_up_by_friction": 0.55, "lost_by_the_total's_error": -0.16}, "some_steps": {"columns": ["fs", "the projectile's depth, Å", "its kinetic energy, eV", "its nearest atom, Å", "the slab's kinetic energy, eV", "the potential energy, eV"], "rows": [[1.2, -3.34, 5.34, "F 2.86", 0.0, -0.34], [9.8, -2.71, 5.34, "F 2.33", 0.02, -0.4], [18.3, -2.08, 4.83, "F 1.90", 0.25, -0.11], [28.9, -1.49, 1.55, "Si 1.33", 2.9, 0.55], [30.4, -1.47, 1.29, "Si 1.31", 3.24, 0.5], [41.3, -1.74, 2.52, "Si 1.95", 3.09, -0.6], [58.6, -2.01, 0.86, "F 2.44", 2.26, 1.89], [84.7, -1.84, 0.58, "Si 2.04", 3.22, 1.23], [108.1, -1.65, 1.21, "Si 1.71", 4.18, -0.4], [142.0, -1.57, 1.33, "Si 1.98", 2.46, 1.21], [198.2, -1.05, 0.58, "Si 2.15", 4.0, 0.26], [223.9, -0.55, 0.34, "Si 1.71", 3.52, 0.91]]}}, "the_hardest_collision": {"about": "The step with the greatest force on the projectile, before anything had left. Its potential energy counts from the slab at rest and the projectile far away, and is a single point in each method on r²SCAN's structures. ", "fs": 30.4, "depth_Å": -1.47, "nearest_atom": "Si", "distance_Å": 1.31, "r²SCAN_force_eV_per_Å": 25.5, "the_projectile's_kinetic_energy_eV": 1.29, "potential_energy_eV": {"r²SCAN": 0.5, "r²SCAN+rVV10": 0.42, "PBEsol": 0.12, "RPBE": 1.08}, "the_methods'_spread": "0.96 eV, which is 19% of the impact's energy"}, "afterwards": {"about": "The slab was relaxed in r²SCAN to forces of 0.06 eV/Å, which can leave a few tenths of an eV of strain. The lasting energy is that of this slab over the untouched slab's and the free projectile's. The other methods' are single points on r²SCAN's structures. One k-point couples the damage to its periodic images, so each method's value includes +0.00 eV, by which a shifted 2×2 mesh changes r²SCAN's on the same structures.", "lasting_energy_eV (negative is downhill)": {"r²SCAN": -3.61, "r²SCAN+rVV10": -3.68, "PBEsol": -3.96, "RPBE": -3.19}, "methods_on_its_sign": "they agree", "net_moment_before_and_after_μB": [0.0, 1.0], "the_projectile's_place": "-1.72 -0.28 1.01"}, "starting_structure": {"about": "36 atoms at and beneath the first contact, relaxed in r²SCAN. All places are in Cartesian Å, with x and y from the aim, and z from the host's top. The line of flight crosses x = y = 0 at z = 0.00.", "cell": [[10.872, 10.872, 0.0], [-10.872, 10.872, 0.0], [0.0, 0.0, 24.9]], "r²SCAN_gap_on_these_k-points_eV": 1.62, "atoms": ["F -1.68 -3.01 0.98", "F 3.28 2.53 0.93", "F 1.29 -0.11 0.78", "F 1.56 -3.60 0.70", "F -0.86 1.23 0.59", "F -0.97 4.36 0.53", "F 4.32 -0.94 0.50", "F -3.47 1.03 0.39", "F 2.15 4.71 0.37", "Si -0.09 -0.03 0.00", "Si -1.03 -2.13 -0.19", "Si 2.54 3.30 -0.23", "F -4.46 -3.15 -0.53", "F 1.13 2.60 -0.54", "Si 1.05 -3.25 -0.78", "F -2.50 -4.98 -0.81", "Si -4.03 1.87 -0.85", "Si -1.37 4.74 -0.96", "F 2.97 0.66 -1.01", "Si 3.97 -0.62 -1.02", "Si 2.79 -2.31 -2.12", "Si -2.49 3.08 -2.14", "Si 0.28 -4.99 -2.16", "Si -5.19 0.40 -2.23", "Si 3.51 3.65 -2.31", "Si -1.87 -1.82 -2.35", "Si -0.17 -0.07 -2.37", "Si -3.75 -0.93 -3.48", "Si -1.14 1.74 -3.52", "Si 4.38 1.84 -3.56", "Si -1.04 -3.63 -3.59", "Si 1.58 -0.97 -3.61", "Si 0.27 3.14 -4.81", "Si 2.95 0.48 -4.86", "Si -2.50 0.44 -4.92", "Si 0.29 -2.33 -5.00"]}, "notes_on_the_results": {"doubts": ["The total energy rose by up to 0.20 eV (4% of the impact's energy)."]}, "run_times": ["r²SCAN relaxation in VASP (176 atoms): 3,871 s on 32 vCPUs (AMD EPYC).", "single points of a free atom or molecule in VASP, in several spin states (r²SCAN) (1 atoms): 80 s on 16 vCPUs (AMD EPYC).", "a leg of a r²SCAN trajectory in VASP, 6 runs (177 atoms): 1,586 to 7,688 s each on 32 vCPUs (AMD EPYC, Intel Xeon).", "r²SCAN relaxation in VASP, after an impact (177 atoms): 8,356 s on 32 vCPUs (AMD EPYC).", "single points in VASP (r²SCAN, r²SCAN+rVV10, PBEsol, RPBE), 3 runs (176 to 177 atoms): 600 to 854 s each on 32 vCPUs (AMD EPYC).", "single points of a free atom or molecule in VASP, in several spin states (r²SCAN, r²SCAN+rVV10, PBEsol, RPBE) (1 atoms): 267 s on 16 vCPUs (AMD EPYC).", "single point in VASP (r²SCAN), 2 runs (176 to 177 atoms): 701 to 1,007 s each on 32 vCPUs (AMD EPYC).", "r²SCAN single point in VASP, with Bader's charges by critic2 (176 atoms): 1,008 s on 32 vCPUs (AMD EPYC)."]}